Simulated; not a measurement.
{"formula": "LiGd2RhO6", "space_group": "P2_1/c", "property": "Bader charges", "method": {"name": "r²SCAN, with Bader's analysis of the density", "program": "our DFT code", "known_error": "In our tests on over 100 crystals, our DFT code's and VASP's mean charges of an element differed by 0.01 e in the median, and by about 0.3 e at most, in perchlorates, where our DFT code's match a calculation with all the electrons."}, "notes": ["A Bader charge is not an oxidation state: in a salt it's usually smaller, and in an alloy it also counts how the atoms share the space.", "Our own script averages the atoms' charges, and gives any maximum of the density on a bond between two like atoms of a non-metal or metalloid to those atoms.", "Electrons between the atoms, as in an electride, count as an atom's unless the density has a maximum there.", "The remaining notes are on the crystal's structure and ground state.", "Without a U, r²SCAN can turn an insulating oxide or halide with moments into a metal.", "r²SCAN can give a metal moments that are too large, or that the real one lacks, and can choose the wrong order."], "caution": "The crystal's structure or ground state is in some doubt; see the notes after the results.", "values": {"mean_charges_e": {"Li": 0.9, "Gd": 2.18, "Rh": 1.75, "O": -1.17}, "mean_basin_volumes_Å3": {"Li": 2.8, "Gd": 13.9, "Rh": 9.8, "O": 12.3}}, "structure": {"cell": {"a": 5.286, "b": 5.703, "c": 9.143, "beta": 124}, "sites": [["Li", "2a", 0, 0, 0], ["Gd", "4e", 0.2266, 0.0796, 0.7457], ["Rh", "2d", 0.5, 0, 0.5], ["O", "4e", 0.141, 0.1834, 0.448], ["O", "4e", 0.2749, 0.7105, 0.4452], ["O", "4e", 0.3579, 0.0348, 0.2508]], "relaxed_in": "r²SCAN", "starting_structure": "a guess, made by putting other elements into another crystal's structure, and relaxing or resizing it with learned potentials"}, "ground_state": {"method": "r²SCAN", "program": "our DFT code", "energy_above_hull_meV_per_atom": 5, "magnetic_order": "ferrimagnetic", "kind_of_order_is_decided_in_this_method": false}, "notes_on_the_results": {"notes": ["The remaining notes are on the crystal's structure and ground state.", "The magnetic order is undecided, since the lowest states are too close to rank with confidence.", "The ground state leaves out spin–orbit coupling, which is strong on Rh, and can change or remove the moments, and with them the order and any gap."]}, "run_times": {"this_property": ["Our DFT code, r²SCAN single point with Bader charges (20 atoms, 420 k-points, spin-polarised): 2.5 min on 16 vCPUs (Intel Xeon)."]}}